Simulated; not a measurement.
{"series": "Adsorption of compounds of Hf on Ge(100)-(2×1), with one H on each dimer atom", "what_changes": "the ligands", "about": "These values are gathered from the members' own records, and the series may have further members that aren't given here. A pair of members is compared in the methods that have both. The methods disagree on it if two put it in opposite orders, each by more than any stated margin, and it's otherwise too close to tell if one is within that margin. Signs are counted likewise. A percentage is null where the mean size is within the margin. Agreement between methods doesn't show that they're right.", "quantities": [{"quantity": "adsorption energy, in eV", "methods_and_checks": ["Plane-wave PAW DFT, with one adsorbate in a periodic slab's cell. A learned potential proposed the poses, r²SCAN+rVV10 relaxed the best, and the other functionals took its lowest structure, which they relaxed again on metals and left as it was elsewhere, so another form may be lower in them. Each value is for the lowest structure found in which the adsorbate stays whole, counted from the clean slab and the free adsorbate, and is negative for binding. A member that reacted in every start, or in effect in its lowest structure, is missing. Reactions weren't searched for and no barrier was calculated, so a member with no remark on a lower product may be only metastable too. Members can also differ in their cell, as each one's coverage shows, and unlike surfaces in their slab's thickness and in how fully they're ended."], "members": [{"member": "HfCl4", "note": "0.8 per nm²; Hf bonded to the surface's H at 2.32 Å; its class is unchecked against measurements", "r²SCAN+rVV10": -0.56, "rev-vdW-DF2": -0.46, "RPBE-D3": -0.53, "HSE06-D3": -0.8, "ωB97M-V": -0.68}, {"member": "Hf(NMe2)4", "note": "0.8 per nm²; no bond to the surface; its class is unchecked against measurements", "r²SCAN+rVV10": -0.7, "rev-vdW-DF2": -0.6, "RPBE-D3": -0.65, "HSE06-D3": -0.85, "ωB97M-V": -0.81}, {"member": "HfCp(NMe2)3", "note": "0.8 per nm²; no bond to the surface; its class is unchecked against measurements", "r²SCAN+rVV10": -0.7, "rev-vdW-DF2": -0.61, "RPBE-D3": -0.63, "HSE06-D3": -0.87, "ωB97M-V": -0.82}, {"member": "Hf(NEtMe)4", "note": "0.4 per nm²; no bond to the surface; its class is unchecked against measurements. ", "r²SCAN+rVV10": -0.76, "rev-vdW-DF2": -0.67, "RPBE-D3": -0.69, "HSE06-D3": -0.95, "ωB97M-V": -0.93}], "agreement": {"margin": 0.05, "all methods": {"on_each_member's_sign": {"agree": 4, "disagree": 0}, "on_each_pair's_order": {"agree": 3, "disagree": 0, "too_close_to_tell": 3}}, "rev-vdW-DF2 against r²SCAN+rVV10": {"on_each_member's_sign": {"agree": 4, "disagree": 0}, "on_each_pair's_order": {"agree": 5, "disagree": 0, "too_close_to_tell": 1}, "mean_difference": 0.095, "mean_absolute_difference_as_percent_of_the_mean_size": 14.0, "mean_absolute_difference_in_changes_between_members_as_percent_of_their_mean_size": 6.7}, "RPBE-D3 against r²SCAN+rVV10": {"on_each_member's_sign": {"agree": 4, "disagree": 0}, "on_each_pair's_order": {"agree": 4, "disagree": 0, "too_close_to_tell": 2}, "mean_difference": 0.055, "mean_absolute_difference_as_percent_of_the_mean_size": 8.1, "mean_absolute_difference_in_changes_between_members_as_percent_of_their_mean_size": 23.3}, "HSE06-D3 against r²SCAN+rVV10": {"on_each_member's_sign": {"agree": 4, "disagree": 0}, "on_each_pair's_order": {"agree": 4, "disagree": 0, "too_close_to_tell": 2}, "mean_difference": -0.188, "mean_absolute_difference_as_percent_of_the_mean_size": 27.6, "mean_absolute_difference_in_changes_between_members_as_percent_of_their_mean_size": 48.3}, "ωB97M-V against r²SCAN+rVV10": {"on_each_member's_sign": {"agree": 4, "disagree": 0}, "on_each_pair's_order": {"agree": 5, "disagree": 0, "too_close_to_tell": 1}, "mean_difference": -0.13, "mean_absolute_difference_as_percent_of_the_mean_size": 19.1, "mean_absolute_difference_in_changes_between_members_as_percent_of_their_mean_size": 30.0}}}]}